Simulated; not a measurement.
{"property": "how strain changes a point defect's energies", "host": "3C-SiC", "formula": "SiC", "defect": "Al on a site of Si", "symbol": "Al_Si", "method": "Plane-wave PAW DFT, in a supercell of 256 sites with one k-point away from Γ, Gaussian smearing of 0.01 eV and no symmetry, at 0 K and without vibrations, dispersion or spin–orbit coupling. Each charge starts from its own lowest site, structure and spin, which a search of many sites, rebonded shapes and random moves had found in r²SCAN and HSE06, without strain and with an older build. HSE06 relaxed the atoms to 0.005 eV/Å without strain, and to 0.01 at each strain of the series. DD-r²SCAN and r²SCAN each moved the atoms again, without strain. Each method has its own lattice and elastic constants, and its cutoff's middle is 390 eV in HSE06, 450 eV in DD-r²SCAN and 450 eV in r²SCAN. DD-r²SCAN is a dielectric-dependent global hybrid on r²SCAN, whose 15.3% of exact exchange is the inverse of r²SCAN's optical permittivity. G₀W₀ gives only the slope of the host's gap, on r²SCAN's orbitals and lattice and among 6×6×6 k-points. Each relaxed cell was searched for lower electronic states, with an open shell's net spin held. A strained one starts from the unstrained structure and magnetic order, so another form may come lower under strain. Dipoles come from the stress less the perfect supercell's, averaged over the defect's own symmetry. Charged formation energies have Kumagai and Oba's correction, with r²SCAN's static permittivity and its slope in the strain. Their dipoles take the band edge's own slope, in place of the program's estimated offset.", "known_error": "Against measurements, and as a share of their mean size, HSE06 missed the volumes of 12 dopants in Si, Ge, GaAs and diamond by 20% on average, the pressure shifts of 16 levels in Si, Ge, GaAs and InP by 19%, and the traceless dipoles of 6 defects in Si and diamond by 26%, with every clear sign right. Most of those levels' shifts are largely the band's own. No other host was checked, and so no oxide or nitride.", "definitions": "Strain and stress are positive in tension. The conventional cell's a lies along x and its b in the plane of x and y, and tensors are listed as xx, yy, zz, yz, xz and xy. The elastic dipole is minus the formation energy's slope in the strain, with the atoms' chemical potentials fixed. The relaxation volume is that energy's slope in the pressure, where 1 Å³ is 6.24 meV/GPa. It's the crystal's change of volume at a fixed number of sites. An atom's listed neighbours are only its nearest, and may leave out bonds that are over about a tenth longer. A charged defect's values depend on where its electrons go, and have the Fermi level tied to the valence band's top unless they name the conduction band. Where a strain splits either edge, dipoles and slopes take its mean, while the series takes the highest valence state and the lowest conduction one. Under biaxial strain the crystal is a film on the named plane with a free face, and under uniaxial stress a bar along the named direction with free sides, both by linear elasticity. Slopes are for the printed orientation under each equivalent plane or direction. The series takes at each sign the one that lowers the energy most, as if the defect could turn. Each charge is oriented and turned by itself, so the difference of two charges' printed slopes needn't be a level's.", "notes": [], "host_crystal": {"space_group": "F-43m", "a_b_c_Å": {"HSE06": [4.349, 4.349, 4.349], "DD-r²SCAN": [4.344, 4.344, 4.344], "r²SCAN": [4.357, 4.357, 4.357]}, "volume_per_atom_Å3": {"HSE06": 10.28, "DD-r²SCAN": 10.25, "r²SCAN": 10.34}, "bulk_modulus_GPa": {"HSE06": 232, "DD-r²SCAN": 235, "r²SCAN": 226}, "elastic_constants_in_HSE06_GPa": {"C11": 416, "C12": 140, "C44": 259}, "band_gap_eV": {"HSE06": 2.22, "DD-r²SCAN": 2.6, "r²SCAN": 1.72}, "gap_under_pressure_meV_per_GPa": {"HSE06": -2.6, "DD-r²SCAN": -1.9, "r²SCAN": -2.8, "G₀W₀": -0.7}, "dipole_to_add_per_unit_charge_for_the_conduction_band_in_HSE06_eV": [-0.6, -0.6, -0.6, 0.0, 0.0, 0.0]}, "states": [{"charge": 0, "net_spin_μB": 1, "structure_in_HSE06": {"point_group_within_0.04_Å": "3m", "in_words": "One Al has 4 C at 1.96 to 2.08 Å, and lies on a site of Si, which in the perfect crystal has 4 neighbours at a mean 1.88 Å. The largest moments, in μB, are 0.26 on C.", "nearest_atoms_Å": ["Al 0.00 0.00 0.00", "C 1.18 -1.10 -1.10", "C -1.10 1.18 -1.10", "C -1.10 -1.10 1.18", "C 1.20 1.20 1.20"]}, "Bader_charges_and_volumes_in_HSE06": "Al +2.35 e and 4.3 Å³; the perfect host's C -2.86 e and 16.3 Å³; the perfect host's Si +2.86 e and 4.3 Å³", "elastic_dipole_eV": {"HSE06": [5.4, 5.4, 5.4, -2.3, -2.3, -2.3], "DD-r²SCAN": [5.4, 5.4, 5.4, -2.3, -2.3, -2.3], "r²SCAN": [5.1, 5.1, 5.1, -2.5, -2.5, -2.5]}, "relaxation_volume_Å3": {"HSE06": 3.7, "DD-r²SCAN": 3.7, "r²SCAN": 3.6}, "slopes_of_the_formation_energy": {"meV_per_%_of_biaxial_strain": {"(0 0 1), (0 1 0), (1 0 0)": {"HSE06": -72, "DD-r²SCAN": -73, "r²SCAN": -69}}, "meV_per_%_of_strain_under_uniaxial_stress": {"[1 1 0], [0 1 1], [1 0 1]": {"HSE06": -16, "DD-r²SCAN": -17, "r²SCAN": -13}, "[1 -1 0], [1 0 -1], [0 1 -1]": {"HSE06": -60, "DD-r²SCAN": -61, "r²SCAN": -60}}}}, {"charge": -1, "net_spin_μB": 0, "structure_in_HSE06": {"point_group_within_0.04_Å": "-43m", "in_words": "One Al has 4 C at 1.97 Å, and lies on a site of Si, which in the perfect crystal has 4 neighbours at a mean 1.88 Å.", "nearest_atoms_Å": ["Al 0.00 0.00 0.00", "C 1.14 1.14 1.14", "C 1.14 -1.14 -1.14", "C -1.14 1.14 -1.14", "C -1.14 -1.14 1.14"]}, "Bader_charges_and_volumes_in_HSE06": "Al +2.38 e and 4.1 Å³", "elastic_dipole_eV": {"HSE06": [5.5, 5.5, 5.5, 0.0, 0.0, 0.0], "DD-r²SCAN": [5.6, 5.6, 5.6, 0.0, 0.0, 0.0], "r²SCAN": [5.3, 5.3, 5.3, 0.0, 0.0, 0.0]}, "relaxation_volume_Å3": {"HSE06": 3.8, "DD-r²SCAN": 3.8, "r²SCAN": 3.7}, "relaxation_volume_with_the_Fermi_level_at_the_conduction_band_Å3": {"HSE06": 4.2, "DD-r²SCAN": 4.1, "r²SCAN": 4.2}, "slopes_of_the_formation_energy": {"meV_per_%_of_biaxial_strain": {"(0 0 1), (0 1 0), (1 0 0)": {"HSE06": -74, "DD-r²SCAN": -75, "r²SCAN": -71}}, "meV_per_%_of_strain_under_uniaxial_stress": {"[1 1 0], [1 -1 0], [1 0 -1], [0 1 1], [0 1 -1], [1 0 1]": {"HSE06": -39, "DD-r²SCAN": -40, "r²SCAN": -38}}}}], "levels": [{"transition": "(0/-1)", "above_the_valence_band_eV": {"HSE06": 0.21, "DD-r²SCAN": 0.34, "r²SCAN": 0.08}, "growth_of_its_distance_from_the_valence_band_meV_per_GPa": {"HSE06": 1, "DD-r²SCAN": 1, "r²SCAN": 1}, "growth_of_its_distance_from_the_conduction_band_meV_per_GPa": {"HSE06": -3, "DD-r²SCAN": -3, "r²SCAN": -4}}], "agreement_of_the_methods": "Each of the defect's volumes and slopes has 3 methods. Of the 8 that aren't close to zero, they agree on every sign, and their range is a median 5% of the largest size.", "series_in_HSE06": {"hydrostatic_pressure": {"volume_change_%": [-1.5, 0.0, 1.5], "pressure_GPa": [3.59, 0.0, -3.38], "band_gap_eV": [2.214, 2.224, 2.232], "charge_0": {"change_in_formation_energy_meV": [81, 0, -81], "mean_distance_from_Al_to_its_4_nearest_C_Å": [1.974, 1.986, 1.997]}, "charge_-1": {"change_in_formation_energy_meV": [83, 0, -83], "mean_distance_from_Al_to_its_4_nearest_C_Å": [1.963, 1.974, 1.985]}, "(0/-1)_above_the_valence_band_eV": [0.21, 0.208, 0.206]}, "biaxial_strain_on_(0 0 1)_unless_another_is_named": {"strain_%": [-2.0, -1.0, 0.0, 1.0, 2.0], "stress_GPa": [-9.89, -4.78, 0.0, 4.47, 8.65], "volume_change_per_unit_strain": 1.33, "band_gap_eV": [2.02, 2.123, 2.224, 2.052, 1.89], "rise_of_the_valence_top_beyond_its_mean_slope_meV": [89, 42, 0, 77, 153], "what_spin–orbit_coupling_would_add_to_that_rise_meV": [-1, -1, 0, -5, -6], "charge_0": {"change_in_formation_energy_meV": [65, 52, 0, -87, -198], "mean_distance_from_Al_to_its_4_nearest_C_Å": [1.962, 1.974, 1.986, 1.994, 2.0]}, "charge_-1": {"change_in_formation_energy_meV": [52, 30, 0, -152, -305], "mean_distance_from_Al_to_its_4_nearest_C_Å": [1.955, 1.965, 1.974, 1.984, 1.993]}, "(0/-1)_above_the_valence_band_eV": [0.195, 0.186, 0.208, 0.142, 0.101]}, "uniaxial_stress_along_[1 1 0]_unless_another_is_named": {"strain_%": [-1.0, 0.0, 1.0], "stress_GPa": [-5.02, 0.0, 4.76], "volume_change_per_unit_strain": 0.7, "band_gap_eV": [2.122, 2.224, 2.128], "rise_of_the_valence_top_beyond_its_mean_slope_meV": [70, 0, 40], "what_spin–orbit_coupling_would_add_to_that_rise_meV": [-6, 0, -4], "charge_0": {"direction": ["[1 1 0]", null, "[1 -1 0]"], "change_in_formation_energy_meV": [-1, 0, -60], "mean_distance_from_Al_to_its_4_nearest_C_Å": [1.978, 1.986, 1.991]}, "charge_-1": {"change_in_formation_energy_meV": [-32, 0, -80], "mean_distance_from_Al_to_its_4_nearest_C_Å": [1.969, 1.974, 1.979]}, "(0/-1)_above_the_valence_band_eV": [0.178, 0.208, 0.188]}}, "run_times": ["HSE06 relaxation and search for lower states of the perfect supercell, in the DFT code (256 atoms): 32 s on one H200.", "HSE06 relaxation and search for lower states, in the DFT code, 2 runs (256 atoms): 34 to 53 s each on one H200.", "HSE06 relaxations and searches for lower states under strain of the perfect supercell, in the DFT code, 3 runs (256 atoms): 43 to 71 s each on one H200.", "HSE06 relaxations and searches for lower states under strain of the perfect supercell, in the DFT code (256 atoms): 48 s on one H100.", "HSE06 relaxations and searches for lower states under strain, in the DFT code, 2 runs (256 atoms): 165 to 212 s each on one H200.", "DD-r²SCAN relaxation and search for lower states of the perfect supercell, in the DFT code (256 atoms): 35 s on one H200.", "DD-r²SCAN relaxation and search for lower states, in the DFT code, 2 runs (256 atoms): 32 to 46 s each on one H200.", "r²SCAN relaxation and search for lower states of the perfect supercell, in the DFT code (256 atoms): 128 s on 8 vCPUs (AMD EPYC).", "r²SCAN relaxation and search for lower states, in the DFT code, 2 runs (256 atoms): 188 to 304 s each on 8 vCPUs (AMD EPYC)."]}